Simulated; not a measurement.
{"series": "The size of C on a site of Al in crystals with a gap, at the charge 0", "what_changes": "the host", "about": "These values are gathered from the members' own records, and the series may have further members that aren't given here. A pair of members is compared in the methods that have both. The methods disagree on it if two put it in opposite orders, each by more than any stated margin, and it's otherwise too close to tell if one is within that margin. Signs are counted likewise. A percentage is null where the mean size is within the margin. Agreement between methods doesn't show that they're right.", "quantities": [{"quantity": "the relaxation volume, in Å³", "methods_and_checks": ["Plane-wave PAW DFT, from supercells' stresses, with each method on its own lattice. Against measurements, and as a share of their mean size, HSE06 missed the volumes of 12 dopants in Si, Ge, GaAs and diamond by 20% on average, the pressure shifts of 16 levels in Si, Ge, GaAs and InP by 19%, and the traceless dipoles of 6 defects in Si and diamond by 26%, with every clear sign right. Most of those levels' shifts are largely the band's own. No other host was checked, and so no oxide or nitride."], "members": [{"member": "wurtzite AlN", "HSE06": -6.4, "DD-r²SCAN": -6.3, "r²SCAN": -6.2}, {"member": "α-Al2O3", "HSE06": -0.1, "DD-r²SCAN": -0.3, "r²SCAN": -0.2}], "agreement": {"margin": 0.7, "all methods": {"on_each_member's_sign": {"agree": 1, "disagree": 0, "too_close_to_tell": 1}, "on_each_pair's_order": {"agree": 1, "disagree": 0}}, "DD-r²SCAN against HSE06": {"on_each_member's_sign": {"agree": 1, "disagree": 0, "too_close_to_tell": 1}, "on_each_pair's_order": {"agree": 1, "disagree": 0}, "mean_difference": -0.05, "mean_absolute_difference_as_percent_of_the_mean_size": 4.6, "mean_absolute_difference_in_changes_between_members_as_percent_of_their_mean_size": 4.8}, "r²SCAN against HSE06": {"on_each_member's_sign": {"agree": 1, "disagree": 0, "too_close_to_tell": 1}, "on_each_pair's_order": {"agree": 1, "disagree": 0}, "mean_difference": 0.05, "mean_absolute_difference_as_percent_of_the_mean_size": 4.6, "mean_absolute_difference_in_changes_between_members_as_percent_of_their_mean_size": 4.8}}}]}